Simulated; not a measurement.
{"material": "amorphous Si₉₁Y₉ oxide", "family": "silicate, aluminate and oxynitride glasses", "design": {"Al": 0, "Mg": 0, "Sr": 0, "La": 0, "Y": 9, "Sc": 0, "Ta": 0, "Ti": 0, "nitrogen": 0}, "nominal_atomic_percent": {"Si": 30.8, "Y": 3.05, "O": 66.16}, "method": "One small cell of this glass, which a learned potential quenched from the melt. r²SCAN in the DFT code relaxed the atoms without spin, in a cell whose volume the potential had set, and HSE06 was run on the result. A gap lies between a cell's highest filled and lowest empty levels at Γ, so tail and defect states count. The formation energy is from the elements' crystals and O₂ and N₂ molecules, with no correction. The quench is many orders of magnitude faster than any real melt's, and the glass has no hydrogen or pores, so a deposited film may be denser or lighter. This composition may crystallise or unmix when it is really melted.", "check_against_measurements": "None of these values has been checked against measurements.", "atoms_in_the_cell": {"O": 53, "Si": 25, "Y": 2}, "shows_crystalline_order": false, "formation_energy_ev_per_atom": -2.973, "r2scan_gap_ev": 5.088, "hse06_gap_ev": 6.173, "relaxation": {"converged": true, "steps": 5, "energy_change_ev": -0.069, "largest_force_left_ev_per_angstrom": 0.051}, "structure_from_the_learned_potential": {"cubic_cell_side_angstrom": 10.637, "positions_angstrom": {"O": [[1.74, 1.594, 1.746], [8.098, 10.522, 4.86], [2.23, 4.134, 1.379], [0.479, 7.477, 2.269], [4.663, 7.093, 6.176], [1.054, 5.37, 6.069], [9.317, 10.117, 9.062], [7.43, 9.689, 0.302], [7.01, 5.311, 7.911], [5.823, 7.99, 1.488], [7.15, 10.098, 2.651], [3.209, 7.676, 2.217], [8.383, 1.956, 3.352], [4.491, 5.59, 1.404], [0.51, 2.785, 10.452], [7.145, 5.883, 10.359], [9.59, 5.777, 3.616], [10.403, 3.197, 2.244], [3.981, 0.403, 2.229], [0.842, 2.398, 5.371], [4.132, 4.791, 4.977], [5.752, 7.551, 8.519], [5.934, 1.392, 3.713], [0.698, 4.199, 8.328], [1.711, 9.703, 1.855], [2.44, 9.18, 8.641], [9.69, 2.026, 8.401], [7.732, 0.463, 7.23], [9.241, 8.984, 6.739], [4.47, 3.068, 2.286], [0.172, 7.961, 8.647], [7.957, 3.838, 1.378], [6.705, 8.76, 6.312], [8.391, 3.786, 6.166], [1.836, 7.69, 0.021], [3.15, 4.19, 7.364], [3.876, 0.873, 8.692], [5.616, 3.455, 6.778], [7.348, 1.284, 9.505], [2.179, 0.363, 6.712], [8.304, 7.588, 8.766], [4.423, 9.526, 7.111], [9.523, 5.914, 0.94], [4.3, 3.579, 10.359], [8.778, 1.351, 0.949], [6.585, 5.486, 5.344], [5.196, 6.82, 3.621], [3.516, 2.263, 5.548], [8.449, 7.874, 2.188], [6.046, 1.384, 0.992], [9.046, 4.195, 9.662], [2.155, 0.464, 4.112], [2.206, 6.438, 8.333]], "Si": [[2.378, 0.355, 2.527], [7.394, 0.669, 0.409], [7.223, 8.791, 1.679], [1.755, 5.109, 7.472], [7.038, 6.598, 8.89], [9.422, 8.65, 8.331], [8.888, 2.63, 1.97], [7.399, 0.684, 3.678], [5.075, 1.581, 2.332], [5.126, 6.079, 5.014], [7.013, 4.465, 6.525], [4.055, 3.655, 6.118], [8.396, 4.991, 0.278], [1.786, 8.109, 1.584], [4.67, 7.017, 2.125], [3.2, 10.349, 7.809], [3.875, 4.116, 1.164], [9.66, 6.744, 2.355], [5.363, 8.24, 7.071], [10.319, 3.32, 9.18], [1.104, 2.974, 1.287], [7.921, 9.801, 6.262], [1.71, 7.812, 9.06], [8.621, 0.842, 8.512], [2.087, 1.411, 5.45]], "Y": [[10.228, 4.192, 5.018], [5.232, 2.384, 8.993]]}}, "structure_relaxed_by_dft": {"cubic_cell_side_angstrom": 10.637, "positions_angstrom": {"O": [[1.756, 1.607, 1.758], [8.096, 10.527, 4.846], [2.221, 4.141, 1.382], [0.477, 7.473, 2.292], [4.685, 7.077, 6.192], [1.085, 5.422, 6.085], [9.319, 10.119, 9.037], [7.401, 9.653, 0.276], [7.021, 5.342, 7.9], [5.819, 7.984, 1.5], [7.169, 10.121, 2.606], [3.203, 7.675, 2.222], [8.374, 1.968, 3.341], [4.498, 5.581, 1.414], [0.529, 2.775, 10.428], [7.166, 5.9, 10.366], [9.583, 5.765, 3.624], [10.387, 3.179, 2.204], [3.973, 0.391, 2.236], [0.874, 2.442, 5.388], [4.131, 4.791, 4.983], [5.756, 7.566, 8.531], [5.934, 1.38, 3.699], [0.687, 4.199, 8.295], [1.698, 9.705, 1.869], [2.434, 9.183, 8.651], [9.679, 2.036, 8.402], [7.746, 0.483, 7.205], [9.248, 9.002, 6.72], [4.46, 3.049, 2.272], [0.166, 7.95, 8.633], [7.959, 3.822, 1.345], [6.704, 8.772, 6.321], [8.4, 3.787, 6.219], [1.814, 7.703, 0.035], [3.148, 4.192, 7.37], [3.86, 0.869, 8.683], [5.612, 3.468, 6.811], [7.331, 1.257, 9.495], [2.163, 0.362, 6.718], [8.308, 7.595, 8.75], [4.415, 9.521, 7.116], [9.547, 5.897, 0.95], [4.281, 3.593, 10.352], [8.751, 1.315, 0.952], [6.597, 5.461, 5.324], [5.2, 6.826, 3.636], [3.536, 2.254, 5.575], [8.444, 7.856, 2.177], [6.033, 1.361, 0.981], [9.061, 4.211, 9.648], [2.158, 0.478, 4.127], [2.213, 6.435, 8.368]], "Si": [[2.376, 0.355, 2.542], [7.376, 0.636, 0.397], [7.228, 8.778, 1.673], [1.768, 5.121, 7.484], [7.039, 6.615, 8.891], [9.434, 8.652, 8.304], [8.878, 2.613, 1.945], [7.402, 0.687, 3.663], [5.068, 1.562, 2.325], [5.135, 6.066, 5.02], [7.018, 4.472, 6.53], [4.052, 3.662, 6.131], [8.416, 4.992, 0.273], [1.775, 8.115, 1.595], [4.664, 7.015, 2.138], [3.183, 10.341, 7.8], [3.863, 4.111, 1.167], [9.669, 6.726, 2.366], [5.364, 8.241, 7.081], [10.328, 3.323, 9.167], [1.104, 2.967, 1.277], [7.927, 9.81, 6.252], [1.705, 7.809, 9.07], [8.619, 0.844, 8.506], [2.09, 1.423, 5.464]], "Y": [[10.255, 4.237, 5.08], [5.198, 2.375, 8.992]]}}, "run_times": ["a learned potential's quench at 7 K/ps in LAMMPS, 4 melts to a run, 4 runs (399 atoms): 3,320 to 3,396 s each on 4 vCPUs (AMD EPYC).", "a learned potential's quench of 6 small cells in LAMMPS (80 atoms): 174 s on 4 vCPUs (AMD EPYC).", "r²SCAN relaxation, 6 runs (80 to 82 atoms): 32 to 59 s each on 16 vCPUs (AMD EPYC, Intel Xeon).", "r²SCAN single point, 6 runs (80 to 82 atoms): 6 to 17 s each on 16 vCPUs (AMD EPYC).", "HSE06 single point, 6 runs (80 to 82 atoms): 14 to 21 s each on 16 vCPUs (AMD EPYC, Intel Xeon)."]}